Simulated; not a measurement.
{"step": "HCOOH* → COOH* + H*", "face": "Ir(100)", "method": "r²SCAN+rVV10 single points in two plane-wave PAW programs, our DFT code and VASP 6.6.1 (at 600 eV, mostly on its GW or hard potentials, with real-space projectors and from a rough start in RPBE), on a saddle and the minima on its two sides, as rev-vdW-DF2 made them from a learned potential's path. They share the slab of 80 atoms, the k-mesh and the smearing. Both values are without spin, so that they can be compared. rev-vdW-DF2 found no moment at the saddle, though r²SCAN may have a lower, magnetic state. The minima needn't be the lowest states of the reactants and products, and a star marks what is adsorbed. This tests the programs, and says nothing of the functional's own error.", "bonded": {"before": "O to 1 Ir; C to 1 Ir", "top": "O to 1 Ir; C to 1 Ir", "after": "O to 1 Ir; C to 1 Ir; H to 2 Ir"}, "top_above_the_minimum_before_it_eV": {"our DFT code": 0.086, "VASP": 0.087, "difference": "0.001 eV, of values near zero"}, "top_above_the_minimum_after_it_eV": {"our DFT code": 1.173, "VASP": 1.169, "difference": "0.004 eV, 0.3% of their mean size"}, "run_times": ["r²SCAN+rVV10 single point on a slab in our DFT code, with a search for lower electronic states, 3 runs (85 atoms): 202 to 232 s each on 16 vCPUs (AMD EPYC)."]}